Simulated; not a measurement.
{"property": "segregation of a dopant, solute or vacancy to a planar fault", "host": "SiC", "host_structure": "4H", "fault": "single Shockley stacking fault (3,1) on (0 0 0 1)", "guest": "S on a site of Si, neutral", "series": ["Guests on sites of Si at the single Shockley stacking fault (3,1) on (0 0 0 1) in 4H-SiC"], "definition": "A segregation energy is that of the cell with the guest at a site, less that with it at the reference, 13.5 Å from the fault's middle. A negative one means that the fault binds the guest. The fault's numbers are Zhdanov's, counted towards the Si face. The record is for this charge alone, which needn't be the stable one. The perfect crystal has two unlike sites, and the reference is the lower, which is cubic. Far from the fault the hexagonal one lies 0.022 eV higher in r²SCAN, and that much of such a site's energy isn't the fault's doing.", "method": "r²SCAN in VASP 6.6.1, with plane waves and PAW, in a fixed periodic cell of 288 sites, in which the faults lie 30 Å apart and the guest 10.7 Å from its images. The learned potential PET-MAD, which knows no charge, relaxed 24 starts, with the guest or its neighbours pushed off each site. r²SCAN relaxed every atom, from each ideal site, and from six pushes of the guest or a neighbour, shaken and without symmetry. It took the PAW files C, Si and S, and our own optimiser moved the atoms. Any Bader charges are critic2's, on VASP's grid, and any moments are within the PAW spheres. The plane waves had a cutoff of 500 eV, with Gaussian smearing of 0.01 eV, and energies are taken to zero width. The k-mesh was 2×2×1, shifted off Γ. Each final structure was run with and without spin, unless it had closed shells and a gap of over 0.4 eV, and the lower state kept. HSE06 and PBEsol repeated the main sites as single points on r²SCAN's structures, at 500 and 500 eV. The structures were scaled by 1.001 for PBEsol, which brings the pure host to that functional's own volume. HSE06 began from r²SCAN's spin, at the one k-point (¼, ¼, ¼) and with a coarser grid for the orbitals, and its energies add r²SCAN's change from those to its own mesh and grid. There is no spin–orbit coupling, and no vibration or temperature. Neighbours are listed out to 2.30 Å, or to 1.22 times the nearest one's distance if that is more. The clean fault's and the perfect crystal's values are from smaller cells, with their own meshes and cutoffs.", "known_errors": "No segregation energy has been checked against a measurement. Wider or longer cells moved ten guests' energies by 0.003 eV (3%) on average, and at most by 0.019. A search with about three times the starts, and harder shakes, changed one of 32 cases drawn at random by over 0.01 eV: an interstitial H, by 0.08. None of those guests had a lone pair. Any checks and tests that are quoted were made in another program, our DFT code, on like cells. On 33 cases in semiconductors, the two programs' segregation energies differed on average by 0.005 eV (2%) in r²SCAN and 0.004 (2%) in HSE06, and at most by 0.04 of 1.5 eV.", "doubts": ["Some of these results are doubtful; see the notes after them."], "agreement": "The methods agree on the sign. They span 0.027, or 37% of their mean size.", "sites": [{"height_ang": -0.95, "r2SCAN": {"without_the_guest": {"stacking": "cubic", "neighbours_ang": "3 C at 1.883, 1 C at 1.888"}, "neighbours_ang": "3 C at 1.801", "move_off_the_site_ang": 0.55, "bader_charge_e": 0.1, "gap_on_a_mesh_that_misses_the_band_edges_eV": 1.23}}, {"height_ang": 1.57, "r2SCAN": {"without_the_guest": {"stacking": "hexagonal", "neighbours_ang": "3 C at 1.884, 1 C at 1.893"}, "neighbours_ang": "3 C at 1.805", "move_off_the_site_ang": 0.59, "bader_charge_e": 0.1, "gap_on_a_mesh_that_misses_the_band_edges_eV": 1.27}}, {"height_ang": -3.47, "r2SCAN": {"without_the_guest": {"stacking": "cubic", "neighbours_ang": "3 C at 1.882, 1 C at 1.888"}, "neighbours_ang": "3 C at 1.801", "move_off_the_site_ang": 0.27, "bader_charge_e": 0.3, "gap_on_a_mesh_that_misses_the_band_edges_eV": 0.8}}, {"height_ang": 4.09, "r2SCAN": {"without_the_guest": {"stacking": "hexagonal", "neighbours_ang": "3 C at 1.884, 1 C at 1.893"}, "neighbours_ang": "2 C at 1.805, 1 C at 1.813", "move_off_the_site_ang": 0.24, "bader_charge_e": 0.3, "gap_on_a_mesh_that_misses_the_band_edges_eV": 0.99}}, {"height_ang": -13.54, "role": "the reference", "stands_at_eV": 0.0, "r2SCAN": {"without_the_guest": {"stacking": "cubic", "neighbours_ang": "3 C at 1.882, 1 C at 1.888"}, "neighbours_ang": "3 C at 1.804", "move_off_the_site_ang": 0.25, "bader_charge_e": 0.3, "gap_on_a_mesh_that_misses_the_band_edges_eV": 0.86}}, {"height_ang": 14.16, "r2SCAN": {"without_the_guest": {"stacking": "hexagonal", "neighbours_ang": "3 C at 1.885, 1 C at 1.894"}, "neighbours_ang": "1 C at 1.786, 2 C at 1.801", "move_off_the_site_ang": 0.6, "bader_charge_e": 0.1, "gap_on_a_mesh_that_misses_the_band_edges_eV": 1.4}}], "relaxation_volume_at_the_reference_from_the_cell's_pressure_r2SCAN_ang3": 3.9, "clean_fault_r2SCAN": {"energy_mJ_per_m2": 15.1, "expansion_along_the_normal_ang": 0.001, "volume_for_each_site_ang3": 10.32}, "perfect_crystal_r2SCAN": {"space_group": "P6_3mc (186)", "unstrained_cell_to_which_the_indices_refer": {"a_ang": 3.076, "b_ang": 3.076, "c_ang": 10.071, "alpha": 90.0, "beta": 90.0, "gamma": 120.0}, "bulk_modulus_at_fixed_shape_and_sites_GPa": 228, "unstrained_gap_on_its_own_denser_mesh_eV": 2.61}, "structures_r2SCAN": {"about": "The atoms are those nearest the guest, in Å from it, with z along the fault's normal.", "cell_ang": [[9.228, -5.328, 0.0], [0.0, 10.655, 0.0], [-1.538, -0.888, 30.214]], "at_a_height_of_-0.95_ang": ["S 0.000 0.000 0.000", "C -1.556 -0.899 -0.120", "C 0.000 1.797 -0.120", "C 1.557 -0.898 -0.120", "C 0.001 0.000 2.572", "Si -1.537 -0.887 -2.020", "Si 0.000 1.774 -2.020", "Si 1.536 -0.887 -2.020", "Si 1.556 2.659 0.587", "Si -1.556 2.659 0.587", "Si 3.081 0.017 0.587", "Si -1.525 -2.677 0.587", "Si 1.526 -2.677 0.587", "Si -3.081 0.017 0.587", "C -0.001 -1.789 -2.610", "C 1.549 0.895 -2.610", "C -1.550 0.895 -2.610"], "at_the_reference": ["S 0.000 0.000 0.000", "C -1.374 -0.954 -0.673", "C 0.139 1.667 -0.673", "C 0.120 -0.070 1.801", "C 2.073 -1.196 -0.860", "Si -2.929 -0.093 -0.072", "Si -1.384 2.583 -0.072", "Si -1.403 0.809 2.454", "Si 1.750 0.779 2.403", "Si 0.200 -1.906 2.404", "Si 1.765 2.522 -0.086", "Si -1.301 -2.789 -0.086", "Si -1.305 -0.997 -2.619", "Si 0.211 1.630 -2.619", "C 0.238 -0.137 -3.219", "Si 3.321 -0.161 -0.132", "Si 1.800 -2.795 -0.132", "Si 1.826 -1.053 -2.608", "C -2.881 1.663 -0.712", "C -1.360 2.568 1.807", "C -2.904 -0.107 1.808"]}, "notes_on_the_results": {"doubts": ["The lowest form found isn't the same at every site, so a lower one may have been missed at some.", "The guest or a neighbour lies off its site at the reference, and some sites have another form or direction, which feels its images differently. In five such cases, our DFT code's r²SCAN energies in a cell with twice the sites differed by 0.01 to 0.04 eV (2 to 28%) at the main site, and by up to 0.09 eV at others."]}, "run_times": ["r²SCAN relaxation of the perfect crystal, in VASP (8 atoms): 614 s on 16 vCPUs (AMD EPYC).", "r²SCAN relaxation of a fault, with single points of it and of the perfect crystal, in VASP (24 atoms): 473 s on 32 vCPUs (AMD EPYC).", "a search of a guest's sites and forms on the learned potential PET-MAD (288 atoms): 180 s on 16 vCPUs (AMD EPYC).", "r²SCAN runs of the wide cell without a guest, in VASP, 2 runs (288 atoms): 995 to 6,084 s each on 32 vCPUs (AMD EPYC).", "r²SCAN relaxation and single point of a guest at one site, in VASP, 42 runs (288 atoms): 2,750 to 12,623 s each on 32 vCPUs (AMD EPYC, Intel Xeon).", "HSE06 single points on r²SCAN's structures, in VASP, 3 runs (288 atoms): 2,049 to 2,521 s each on 32 vCPUs (AMD EPYC, Intel Xeon).", "PBEsol search for the perfect crystal's volume, in VASP (8 atoms): 41 s on 16 vCPUs (AMD EPYC).", "PBEsol single points on r²SCAN's structures, in VASP, 3 runs (288 atoms): 413 to 488 s each on 32 vCPUs (AMD EPYC)."]}